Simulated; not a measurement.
{"material": "Ia-3 Lu₂O₃(110) on Ia-3 Gd₂O₃(110)", "family": "junctions of semiconductors and insulators", "design": {"substrate": "Gd2O3", "film": "Lu2O3", "fit": 1}, "method": "One abrupt interface between two stoichiometric slabs in vacuum, at 0 K, with the film strained to the substrate. Indices are on the axes of each space group's standard setting. Each crystal was relaxed beforehand in r²SCAN+rVV10 in VASP. The learned potential PET-MAD ranked its faces and endings, and with D3 chose the arrangement, and but for magnetic metals and some other magnets set the film's thinning and inner displacements and each slab's far face, which DFT holds as they are. r²SCAN+rVV10 in our DFT code (PAW, 480 eV, dipole correction) relaxed up to 6 Å on each side of the interface, and the same atoms of each slab alone, for up to three pairs of endings. The values are those of the pair with the highest work of separation less the cost of its two cuts, which is the potential's less what the bare slabs gain in DFT. Band edges are those of the unstrained bulk crystals in HSE06, plus any spin–orbit shift from r²SCAN in VASP, lined up by the atoms' potentials in each slab's middle, and followed to the interface along any field there.", "check_against_measurements": {"summary": "The valence offsets were compared with published measurements on 103 pairs, whatever face was measured, and the conduction offsets on 40, many of them derived from measured gaps. They were 0.91 and 0.93 eV off (root mean square). Half of the valence offsets were within 0.38 eV, but 19 missed by over 1 eV, and the worst by 3.9 eV. Sorted afterwards, those with a face that is said to be made neutral by a partly filled plane, or with a warning of a field, did no better than predicting no change, and those with a gap of over 6 eV were about 1.2 eV off. The work and the dipole are unchecked. About a fifth of the library was added after this comparison: most of its magnets, ordered alloys and semimetals, every crystal of over 24 atoms, and those with Pr, Nd or a noble gas.", "properties": {"valence offset": {"bar": "missed, with a mean error in a change of 0.92 eV, against a bar of 0.35 and 1.76 for predicting no change", "least_change_taken_as_resolved": "0.95 eV"}, "conduction offset": {"bar": "missed, with a mean error in a change of 0.70 eV, against a bar of 0.35 and 1.42 for predicting no change", "least_change_taken_as_resolved": "0.95 eV"}}}, "warnings": ["The 4f electrons of Gd and Lu are held in the core, as for a trivalent atom, by pslibrary's PAW files with an added f projector that was set by agreement with VASP.", "Only those faces of Gd₂O₃ that have small cells were tried, so it may have one of lower energy.", "Only those faces of Lu₂O₃ that have small cells were tried, so it may have one of lower energy.", "Nothing tests how far the two crystals would react in time, or whether this interface could be grown. Other faces, endings or oxygen contents can give very different values."], "caution": "Some of these results are doubtful; see the notes after them.", "substrate": {"formula": "Gd2O3", "space_group": "Ia-3", "face": "(110)", "cells_in_the_ending": 1, "outer_planes_before_relaxing": "Gd₃O₃, GdO₃ at 0.4 Å, GdO₃ at 1.9 Å, Gd₃O₂ at 2.2 Å", "on_the_relaxed_bare_face": "each element's outermost atom lies at a depth of 0.0 Å for O and 0.0 Å for Gd", "hse06_gap_eV": 5.39, "r2scan_rvv10_gap_without_spin_orbit_coupling_eV": 4.34, "spin_orbit_coupling_included": true, "bare_ionisation_energy_eV": 5.69, "bare_electron_affinity_eV": 0.29}, "film": {"formula": "Lu2O3", "space_group": "Ia-3", "face": "(110)", "cells_in_the_ending": 1, "outer_planes_before_relaxing": "LuO₃, Lu₃O₂ at 0.4 Å, O at 0.6 Å, Lu₃O₃ at 2.0 Å", "on_the_relaxed_bare_face": "each element's outermost atom lies at a depth of 0.0 Å for O and 0.2 Å for Lu", "note": "The lattice lengths are the unstrained crystal's, and the bare levels the strained film's.", "hse06_gap_eV": 5.72, "r2scan_rvv10_gap_without_spin_orbit_coupling_eV": 4.64, "spin_orbit_coupling_included": true, "bare_ionisation_energy_eV": 6.29, "bare_electron_affinity_eV": 0.57}, "fit": "1 cell of Lu₂O₃(110) on 1 of Gd₂O₃(110), with [1-1-1] along [1-1-1], in 81.2 Å² and 200 atoms; the film is strained by +4.7% and +4.7% in the plane and −3.5% along its normal", "values": {"valence_offset_eV": -0.01, "conduction_offset_eV": 0.31, "work_of_separation_J_per_m2": 3.13, "shortest_distance_across_A": 2.17, "interface_dipole_eV": 0.59, "alignment": "between types I and II, as the two valence edges are nearly level"}, "standard_errors": {"work_of_separation_J_per_m2": 0.02, "valence_offset_eV": 0.02, "conduction_offset_eV": 0.02, "interface_dipole_eV": 0.17}, "definitions": {"valence_offset_eV": "The film's valence edge less the substrate's.", "conduction_offset_eV": "The film's conduction edge less the substrate's.", "work_of_separation_J_per_m2": "The energy to part the interface into two relaxed slabs, with the film still strained.", "shortest_distance_across_A": "The shortest distance between an atom of the substrate and one of the film.", "interface_dipole_eV": "How far joining raises the film's levels against the substrate's, from where a common vacuum level puts them.", "standard_errors": "Rough allowances for tied endings, a field in a slab, charge in r²SCAN's bands or a semimetal's gap on the k-mesh. They aren't statistical, and leave out the method's own error."}, "search": ["the learned potential PET-MAD, with D3's dispersion, relaxed 128 placings of 4 pairs of endings, and has a work of separation of 3.07 J/m² for this one", "Gd₂O₃ ends, before relaxing and in one cell of its face, in Gd₃O₃, GdO₃ at 0.4 Å, GdO₃ at 1.9 Å, Gd₃O₂ at 2.2 Å", "Lu₂O₃ ends, before relaxing and in one cell of its face, in LuO₃, Lu₃O₂ at 0.4 Å, O at 0.6 Å, Lu₃O₃ at 2.0 Å", "the potential has no spin, and was given Y in place of Gd"], "other_endings": ["in the same DFT with Gd₂O₃ ending in GdO₃, Gd₃O₂ at 0.4 Å, O at 0.6 Å, Gd₃O₃ at 2.1 Å and Lu₂O₃ ending in Lu₃O₃, LuO₃ at 0.4 Å, LuO₃ at 1.8 Å, Lu₃O₂ at 2.2 Å, which ranks 0.04 J/m² behind: valence offset +0.02 eV, conduction offset +0.34 eV, dipole +0.24 eV and work of separation 3.09 J/m², with a bare ionisation energy of 5.90 eV for Gd₂O₃, a bare ionisation energy of 6.12 eV for Lu₂O₃ and Lu–O nearest across (its joined cell's furthest atom, of O, moved 0.06 Å)", "in the same DFT with Gd₂O₃ ending in GdO₃, Gd₃O₂ at 0.4 Å, O at 0.6 Å, Gd₃O₃ at 2.1 Å, which ranks 0.25 J/m² behind: valence offset −0.03 eV, conduction offset +0.30 eV, dipole +0.36 eV and work of separation 2.89 J/m², with a bare ionisation energy of 5.90 eV for Gd₂O₃ and Lu–O nearest across (its joined cell's furthest atom, of O, moved 0.32 Å)", "another pair of endings ties with the first, in this ranking or in the potential's alone, so its values could have come first"], "bonding": "shortest distance across 2.17 Å (Lu–O, the film's atom first); contacts within 1.17 times their covalent radii and 0.7 Å of both atoms' shortest: Lu–O 7.4 per nm² at 2.17–2.27 Å, O–Gd 7.4 per nm² at 2.26–2.34 Å", "structure": {"cell_A": [[9.281, 0.0, 0.0], [-3.094, 8.75, 0.0], [0.0, 0.0, 48.0]], "symbols": "O Gd O O Gd Gd O O Gd O Gd O O O Gd Gd O O O Gd O Gd O O Gd Gd O O Gd O Gd O O O Gd Gd O O O Gd O Gd O O Gd Gd O O Gd O Gd O O O Gd Gd O O O Gd O Gd O O Gd Gd O O Gd O Gd O O O Gd Gd O O O Gd O Gd O O Gd Gd O O Gd O Gd O O O Gd Gd O O O Gd Lu O O O Lu Lu O O O Lu O Lu O O Lu Lu O O Lu O Lu O O O Lu Lu O O O Lu O Lu O O Lu Lu O O Lu O Lu O O O Lu Lu O O O Lu O Lu O O Lu Lu O O Lu O Lu O O O Lu Lu O O O Lu O Lu O O Lu Lu O O Lu O Lu O O O Lu Lu O O O Lu O Lu O O Lu Lu O O Lu O", "substrate_atoms": 100, "positions_from_the_learned_potential_A": [[0.88, 4.3, 6.58], [4.34, 0.21, 6.78], [3.85, 2.33, 6.64], [6.72, 5.98, 6.81], [1.56, 2.26, 6.95], [4.66, 6.6, 6.97], [2.48, 7.08, 6.86], [-0.64, 2.02, 7.15], [-1.24, 4.23, 7.11], [2.29, 0.02, 7.18], [1.75, 5.41, 8.27], [5.31, 7.93, 8.48], [5.32, 0.85, 8.56], [4.09, 5.29, 8.55], [4.47, 3.04, 8.65], [-1.75, 7.35, 8.56], [6.68, 3.42, 8.78], [2.13, 3.16, 8.85], [-0.47, 5.47, 8.8], [7.56, 1.28, 8.88], [-0.74, 8.64, 10.2], [4.43, 6.73, 10.32], [2.1, 6.54, 10.27], [-0.47, 2.34, 10.45], [-1.54, 4.38, 10.53], [4.63, 0.0, 10.55], [6.66, 6.42, 10.59], [4.1, 2.22, 10.77], [1.75, 2.04, 10.76], [6.93, 0.08, 10.85], [-1.35, 7.52, 12.13], [6.68, 3.27, 12.21], [4.1, 5.64, 12.22], [-0.49, 5.32, 12.3], [1.74, 5.74, 12.37], [7.93, 1.37, 12.37], [2.08, 3.5, 12.44], [0.86, 7.94, 12.52], [0.86, 0.82, 12.54], [4.45, 3.42, 12.61], [3.95, 8.74, 13.95], [7.54, 4.51, 14.03], [-2.35, 6.8, 14.04], [3.83, 1.87, 14.17], [4.64, 6.56, 14.27], [1.55, 2.19, 14.27], [-0.74, 2.5, 14.36], [2.35, 6.32, 14.49], [1.74, 8.61, 14.5], [5.33, 4.38, 14.59], [7.93, 0.96, 15.92], [2.24, 3.55, 15.99], [-0.86, 5.19, 16.01], [1.01, 0.88, 16.09], [-1.74, 7.38, 16.16], [4.45, 3.01, 16.16], [0.49, 7.81, 16.23], [5.18, 7.49, 16.31], [5.7, 1.11, 16.33], [1.35, 5.61, 16.4], [5.45, 4.3, 17.74], [1.35, 2.32, 17.82], [8.27, 2.14, 17.83], [2.6, 6.7, 17.96], [4.64, 0.0, 18.05], [-1.55, 4.38, 18.05], [3.58, 2.05, 18.15], [-2.08, 6.61, 18.28], [4.83, 6.43, 18.29], [0.74, 4.45, 18.37], [4.84, 3.14, 19.67], [0.48, 7.65, 19.74], [0.99, 1.26, 19.75], [5.7, 0.95, 19.84], [7.93, 1.37, 19.9], [1.75, 5.75, 19.9], [5.18, 7.89, 19.98], [7.05, 3.55, 20.06], [3.97, 5.19, 20.08], [-1.75, 7.8, 20.13], [0.88, 4.37, 21.45], [4.43, 0.14, 21.53], [3.81, 2.41, 21.53], [6.93, 6.24, 21.67], [1.55, 2.19, 21.76], [4.64, 6.56, 21.77], [2.36, 6.89, 21.85], [8.56, 1.98, 21.99], [-1.33, 4.24, 21.99], [2.21, 0.01, 22.07], [1.76, 5.33, 23.39], [5.31, 7.95, 23.45], [5.32, 0.84, 23.46], [4.11, 5.26, 23.58], [4.45, 3.01, 23.62], [-1.75, 7.36, 23.61], [6.68, 3.44, 23.69], [2.11, 3.1, 23.78], [-0.47, 5.47, 23.8], [7.52, 1.25, 23.83], [4.43, 3.62, 41.26], [0.71, 0.63, 41.32], [0.99, 7.88, 41.42], [2.25, 3.61, 41.24], [1.76, 5.81, 41.11], [8.03, 1.49, 41.1], [-0.33, 5.51, 40.98], [4.09, 5.64, 41.05], [6.61, 3.17, 41.16], [-1.13, 7.59, 40.96], [6.98, 0.16, 39.89], [1.77, 2.06, 39.86], [4.11, 2.22, 39.72], [6.68, 6.47, 39.59], [7.7, 4.47, 39.64], [4.71, 0.04, 39.58], [-0.45, 2.41, 39.42], [2.18, 6.65, 39.19], [4.5, 6.79, 39.31], [-0.6, 8.63, 39.19], [7.52, 1.3, 37.92], [-0.44, 5.5, 37.89], [2.12, 3.12, 37.94], [6.66, 3.44, 37.77], [4.47, 3.03, 37.71], [-1.73, 7.34, 37.73], [4.15, 5.23, 37.69], [5.39, 0.88, 37.56], [5.33, 8.01, 37.55], [1.77, 5.3, 37.53], [2.21, 0.03, 36.29], [-1.29, 4.25, 36.19], [-0.66, 2.02, 36.21], [2.36, 6.92, 36.08], [1.56, 2.2, 35.98], [4.65, 6.57, 35.98], [6.94, 6.23, 35.88], [3.79, 2.37, 35.75], [4.41, 0.14, 35.76], [0.91, 4.37, 35.67], [-1.75, 7.83, 34.44], [3.98, 5.16, 34.41], [7.04, 3.52, 34.4], [5.18, 7.91, 34.28], [7.94, 1.37, 34.23], [1.78, 5.79, 34.23], [5.74, 0.95, 34.18], [0.98, 1.24, 34.06], [0.46, 7.65, 34.05], [4.88, 3.14, 34.02], [0.73, 4.49, 32.79], [4.86, 6.39, 32.7], [-2.11, 6.54, 32.71], [3.56, 2.06, 32.58], [4.66, 0.01, 32.48], [-1.53, 4.39, 32.48], [2.65, 6.72, 32.38], [8.32, 2.23, 32.25], [1.36, 2.38, 32.27], [5.48, 4.28, 32.17], [1.34, 5.63, 30.94], [5.76, 1.12, 30.91], [5.23, 7.54, 30.9], [0.47, 7.82, 30.78], [-1.72, 7.4, 30.74], [4.43, 2.98, 30.73], [1.04, 0.86, 30.69], [-0.82, 5.25, 30.56], [2.24, 3.61, 30.56], [7.96, 0.95, 30.52], [5.3, 4.41, 29.28], [1.8, 8.63, 29.18], [2.42, 6.39, 29.19], [-0.72, 2.54, 29.07], [4.65, 6.58, 28.95], [1.56, 2.19, 28.96], [3.84, 1.85, 28.87], [6.89, 6.76, 28.73], [7.5, 4.53, 28.74], [4.0, 8.75, 28.65], [4.43, 3.46, 27.41], [0.88, 0.79, 27.37], [0.85, 7.9, 27.37], [2.09, 3.53, 27.24], [1.74, 5.75, 27.19], [7.96, 1.42, 27.2], [-0.45, 5.33, 27.14], [4.07, 5.62, 27.02], [6.64, 3.28, 27.02], [-1.32, 7.52, 26.98], [6.91, 0.12, 25.75], [1.76, 2.02, 25.65], [4.08, 2.18, 25.68], [6.65, 6.43, 25.53], [-1.54, 4.39, 25.42], [4.65, 0.01, 25.43], [-0.44, 2.37, 25.34], [2.12, 6.6, 25.2], [4.44, 6.76, 25.19], [-0.7, 8.66, 25.11]], "relaxed_positions_A": [[0.88, 4.3, 6.58], [4.34, 0.21, 6.78], [3.85, 2.33, 6.64], [6.72, 5.98, 6.81], [1.56, 2.26, 6.95], [4.66, 6.6, 6.97], [2.48, 7.08, 6.86], [-0.64, 2.02, 7.15], [-1.24, 4.23, 7.11], [2.29, 0.02, 7.18], [1.75, 5.41, 8.27], [5.31, 7.93, 8.48], [5.32, 0.85, 8.56], [4.09, 5.29, 8.55], [4.47, 3.04, 8.65], [-1.75, 7.35, 8.56], [6.68, 3.42, 8.78], [2.13, 3.16, 8.85], [-0.47, 5.47, 8.8], [7.56, 1.28, 8.88], [-0.74, 8.64, 10.2], [4.43, 6.73, 10.32], [2.1, 6.54, 10.27], [-0.47, 2.34, 10.45], [-1.54, 4.38, 10.53], [4.63, 0.0, 10.55], [6.66, 6.42, 10.59], [4.1, 2.22, 10.77], [1.75, 2.04, 10.76], [6.93, 0.08, 10.85], [-1.35, 7.52, 12.13], [6.68, 3.27, 12.21], [4.1, 5.64, 12.22], [-0.49, 5.32, 12.3], [1.74, 5.74, 12.37], [7.93, 1.37, 12.37], [2.08, 3.5, 12.44], [0.86, 7.94, 12.52], [0.86, 0.82, 12.54], [4.45, 3.42, 12.61], [3.95, 8.74, 13.95], [7.54, 4.51, 14.03], [-2.35, 6.8, 14.04], [3.83, 1.87, 14.17], [4.64, 6.56, 14.27], [1.55, 2.19, 14.27], [-0.74, 2.5, 14.36], [2.35, 6.32, 14.49], [1.74, 8.61, 14.5], [5.33, 4.38, 14.59], [7.93, 0.96, 15.92], [2.24, 3.55, 15.99], [-0.86, 5.19, 16.01], [1.01, 0.88, 16.09], [-1.74, 7.38, 16.16], [4.45, 3.01, 16.16], [0.49, 7.81, 16.23], [5.18, 7.49, 16.31], [5.7, 1.11, 16.33], [1.35, 5.61, 16.4], [5.45, 4.3, 17.74], [1.35, 2.32, 17.82], [8.27, 2.14, 17.83], [2.6, 6.7, 17.96], [4.64, 0.0, 18.05], [-1.55, 4.38, 18.05], [3.58, 2.05, 18.15], [-2.08, 6.61, 18.28], [4.83, 6.43, 18.29], [0.74, 4.45, 18.37], [4.84, 3.14, 19.71], [0.49, 7.64, 19.78], [1.01, 1.27, 19.79], [5.7, 0.94, 19.88], [7.93, 1.37, 19.94], [1.74, 5.75, 19.95], [5.18, 7.87, 20.02], [7.05, 3.56, 20.1], [3.95, 5.19, 20.11], [-1.74, 7.8, 20.18], [0.87, 4.37, 21.53], [4.44, 0.14, 21.61], [3.84, 2.43, 21.62], [6.93, 6.24, 21.74], [1.55, 2.19, 21.84], [4.64, 6.56, 21.84], [2.35, 6.87, 21.93], [8.55, 1.96, 22.05], [-1.34, 4.24, 22.07], [2.23, 0.01, 22.14], [1.75, 5.33, 23.5], [5.31, 7.92, 23.57], [5.31, 0.81, 23.6], [4.11, 5.28, 23.71], [4.45, 3.02, 23.74], [-1.75, 7.37, 23.71], [6.69, 3.46, 23.82], [2.1, 3.09, 23.9], [-0.49, 5.46, 23.91], [7.53, 1.25, 23.95], [4.43, 3.63, 41.3], [0.71, 0.64, 41.37], [0.99, 7.88, 41.47], [2.25, 3.61, 41.29], [1.76, 5.82, 41.15], [8.03, 1.49, 41.14], [-0.33, 5.51, 41.02], [4.09, 5.65, 41.1], [6.61, 3.18, 41.21], [-1.13, 7.6, 41.01], [6.98, 0.17, 39.94], [1.78, 2.06, 39.91], [4.11, 2.22, 39.77], [6.68, 6.47, 39.64], [7.7, 4.47, 39.69], [4.71, 0.05, 39.63], [-0.45, 2.42, 39.47], [2.18, 6.66, 39.24], [4.5, 6.79, 39.35], [-0.6, 8.64, 39.23], [7.52, 1.3, 37.96], [-0.44, 5.5, 37.94], [2.12, 3.12, 37.98], [6.67, 3.45, 37.82], [4.47, 3.04, 37.76], [-1.73, 7.35, 37.78], [4.15, 5.24, 37.74], [5.39, 0.88, 37.61], [5.33, 8.02, 37.59], [1.77, 5.31, 37.58], [2.21, 0.03, 36.33], [-1.29, 4.26, 36.24], [-0.66, 2.03, 36.25], [2.36, 6.92, 36.12], [1.56, 2.2, 36.02], [4.65, 6.58, 36.02], [6.94, 6.23, 35.92], [3.79, 2.38, 35.79], [4.41, 0.15, 35.81], [0.91, 4.37, 35.71], [-1.75, 7.83, 34.48], [3.98, 5.17, 34.45], [7.04, 3.53, 34.45], [5.18, 7.92, 34.32], [7.94, 1.37, 34.28], [1.78, 5.8, 34.27], [5.75, 0.95, 34.23], [0.98, 1.24, 34.1], [0.46, 7.66, 34.1], [4.88, 3.15, 34.06], [0.73, 4.5, 32.83], [4.86, 6.39, 32.74], [-2.11, 6.55, 32.76], [3.56, 2.06, 32.63], [4.66, 0.01, 32.53], [-1.53, 4.39, 32.53], [2.65, 6.72, 32.43], [8.32, 2.23, 32.3], [1.36, 2.39, 32.31], [5.48, 4.28, 32.22], [1.34, 5.63, 30.99], [5.76, 1.12, 30.96], [5.23, 7.54, 30.95], [0.47, 7.83, 30.83], [-1.72, 7.41, 30.78], [4.43, 2.98, 30.78], [1.04, 0.86, 30.73], [-0.82, 5.26, 30.61], [2.24, 3.61, 30.6], [7.96, 0.95, 30.57], [5.3, 4.42, 29.34], [1.81, 8.63, 29.25], [2.43, 6.41, 29.27], [-0.72, 2.54, 29.12], [4.65, 6.59, 29.03], [1.56, 2.2, 29.04], [3.84, 1.87, 28.95], [6.89, 6.76, 28.8], [7.5, 4.54, 28.81], [4.01, 8.75, 28.73], [4.43, 3.47, 27.51], [0.89, 0.81, 27.45], [0.85, 7.89, 27.47], [2.1, 3.54, 27.34], [1.75, 5.76, 27.29], [7.97, 1.43, 27.29], [-0.46, 5.35, 27.23], [4.06, 5.63, 27.11], [6.65, 3.29, 27.11], [-1.31, 7.52, 27.07], [6.92, 0.11, 25.87], [1.78, 2.02, 25.77], [4.07, 2.15, 25.81], [6.65, 6.42, 25.66], [-1.54, 4.39, 25.53], [4.65, 0.02, 25.56], [-0.43, 2.39, 25.48], [2.13, 6.63, 25.32], [4.44, 6.76, 25.31], [-0.68, 8.68, 25.23]], "largest_force_eV_per_A": 0.023}, "notes_on_the_results": {"known_limit": "Where our DFT code holds a lanthanide's 4f shell in the core, it uses pslibrary's PAW files with an added f projector. That projector was set by agreement with VASP, so a repeat in VASP isn't wholly independent. ", "warnings": ["In the slab of Lu₂O₃, the elements' potentials have shifted from the bulk's by amounts that differ by 0.43 eV, and their mean places its edges."]}, "run_times": ["structure search with the learned potential PET-MAD and D3 (200 atoms): 1,134 s on 16 vCPUs (AMD EPYC).", "r²SCAN+rVV10 potentials and edges of a bulk crystal in our DFT code, 2 runs (40 atoms): 13 to 15 s each on 16 vCPUs (AMD EPYC).", "HSE06 band edges of a bulk crystal in our DFT code, 2 runs (40 atoms): 102 to 206 s each on 60 vCPUs (AMD EPYC).", "r²SCAN+rVV10 relaxation of a slab in our DFT code, 7 runs (100 to 200 atoms): 175 to 2,427 s each on 16 vCPUs (AMD EPYC).", "r²SCAN+rVV10 single point of a slab in our DFT code, 3 runs (200 atoms): 399 to 862 s each on 60 vCPUs (AMD EPYC, Intel Xeon).", "r²SCAN+rVV10 single point of a slab in our DFT code, 4 runs (100 atoms): 213 to 474 s each on 16 vCPUs (AMD EPYC)."]}